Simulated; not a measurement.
{"material": "P4₂/nmc ZrO₂(100) on I4₁/amd HfSiO₄(101)", "family": "junctions of semiconductors and insulators", "design": {"substrate": "HfSiO4", "film": "ZrO2 P4_2/nmc", "fit": 1}, "method": "One abrupt interface between two stoichiometric slabs in vacuum, at 0 K, with the film strained to the substrate. Indices are on the axes of each space group's standard setting. Each crystal was relaxed beforehand in r²SCAN+rVV10 in VASP. The learned potential PET-MAD ranked its faces and endings, and with D3 chose the arrangement, and but for magnetic metals and some other magnets set the film's thinning and inner displacements and each slab's far face, which DFT holds as they are. r²SCAN+rVV10 in our DFT code (PAW, 480 eV, dipole correction) relaxed up to 6 Å on each side of the interface, and the same atoms of each slab alone, for up to three pairs of endings. The values are those of the pair with the highest work of separation less the cost of its two cuts, which is the potential's less what the bare slabs gain in DFT. Band edges are those of the unstrained bulk crystals in HSE06, plus any spin–orbit shift from r²SCAN in VASP, lined up by the atoms' potentials in each slab's middle, and followed to the interface along any field there.", "check_against_measurements": {"summary": "The valence offsets were compared with published measurements on 103 pairs, whatever face was measured, and the conduction offsets on 40, many of them derived from measured gaps. They were 0.91 and 0.93 eV off (root mean square). Half of the valence offsets were within 0.38 eV, but 19 missed by over 1 eV, and the worst by 3.9 eV. Sorted afterwards, those with a face that is said to be made neutral by a partly filled plane, or with a warning of a field, did no better than predicting no change, and those with a gap of over 6 eV were about 1.2 eV off. The work and the dipole are unchecked. About a fifth of the library was added after this comparison: most of its magnets, ordered alloys and semimetals, every crystal of over 24 atoms, and those with Pr, Nd or a noble gas.", "properties": {"valence offset": {"bar": "missed, with a mean error in a change of 0.92 eV, against a bar of 0.35 and 1.76 for predicting no change", "least_change_taken_as_resolved": "0.95 eV"}, "conduction offset": {"bar": "missed, with a mean error in a change of 0.70 eV, against a bar of 0.35 and 1.42 for predicting no change", "least_change_taken_as_resolved": "0.95 eV"}}}, "warnings": ["Nothing tests how far the two crystals would react in time, or whether this interface could be grown. Other faces, endings or oxygen contents can give very different values."], "substrate": {"formula": "HfSiO4", "space_group": "I4_1/amd", "lattice_lengths_A": [6.557, 6.557, 5.963], "face": "(101)", "cells_in_the_ending": 1, "outer_planes_before_relaxing": "Hf, O₃ at 0.4 Å, SiO at 1.1 Å, SiO at 2.2 Å", "on_the_relaxed_bare_face": "each element's outermost atom lies at a depth of 0.0 Å for O, 0.2 Å for Hf and 0.8 Å for Si", "hse06_gap_eV": 7.29, "r2scan_rvv10_gap_without_spin_orbit_coupling_eV": 6.06, "spin_orbit_coupling_included": true, "bare_ionisation_energy_eV": 7.26, "bare_electron_affinity_eV": -0.03}, "film": {"formula": "ZrO2", "space_group": "P4_2/nmc", "lattice_lengths_A": [3.596, 3.596, 5.201], "face": "(100)", "cells_in_the_ending": 1, "outer_planes_before_relaxing": "ZrO₂, ZrO₂ at 1.8 Å", "on_the_relaxed_bare_face": "each element's outermost atom lies at a depth of 0.0 Å for O and 0.3 Å for Zr", "note": "The lattice lengths are the unstrained crystal's, and the bare levels the strained film's.", "hse06_gap_eV": 5.69, "r2scan_rvv10_gap_without_spin_orbit_coupling_eV": 4.58, "spin_orbit_coupling_included": true, "bare_ionisation_energy_eV": 7.04, "bare_electron_affinity_eV": 1.34}, "fit": "3 cells of ZrO₂(100) on 2 of HfSiO₄(101), with [011] along [010], in 58.1 Å² and 219 atoms; the film is strained by +4.0% and −0.4% in the plane and −1.3% along its normal", "values": {"valence_offset_eV": 0.01, "conduction_offset_eV": -1.59, "work_of_separation_J_per_m2": 2.45, "shortest_distance_across_A": 2.02, "interface_dipole_eV": -0.22, "alignment": "between types I and II, as the two valence edges are nearly level"}, "standard_errors": {}, "definitions": {"valence_offset_eV": "The film's valence edge less the substrate's.", "conduction_offset_eV": "The film's conduction edge less the substrate's.", "work_of_separation_J_per_m2": "The energy to part the interface into two relaxed slabs, with the film still strained.", "shortest_distance_across_A": "The shortest distance between an atom of the substrate and one of the film.", "interface_dipole_eV": "How far joining raises the film's levels against the substrate's, from where a common vacuum level puts them."}, "search": ["the learned potential PET-MAD, with D3's dispersion, relaxed 32 placings, and has a work of separation of 2.44 J/m² for this one", "HfSiO₄ ends, before relaxing and in one cell of its face, in Hf, O₃ at 0.4 Å, SiO at 1.1 Å, SiO at 2.2 Å", "ZrO₂ ends, before relaxing and in one cell of its face, in ZrO₂, ZrO₂ at 1.8 Å"], "other_endings": [], "bonding": "shortest distance across 2.02 Å (O–Hf, the film's atom first); contacts within 1.17 times their covalent radii and 0.7 Å of both atoms' shortest: O–Hf 6.9 per nm² at 2.02–2.25 Å, Zr–O 8.6 per nm² at 2.20–2.36 Å", "structure": {"cell_A": [[-3.9, 5.271, 0.0], [-7.125, -5.271, 0.0], [0.0, 0.0, 53.76]], "symbols": "Hf O O O O Si Si O O O O Hf Hf O O O O Si Si O O O O Hf Hf O O O O Si Si O O O O Hf Hf O O O O Si Si O O O O Hf Hf O O O O Si Si O O O O Hf Hf O O O O Si Si O O O O Hf Hf O O O O Si Si O O O O Hf Hf O O O O Si Si O O O O Hf Hf O O O O Si Si O O O O Hf Hf O O O O Si Si O O O O Hf Zr O O Zr O O Zr O O Zr O O Zr O O Zr O O Zr O O Zr O O Zr O O Zr O O Zr O O Zr O O Zr O O Zr O O Zr O O Zr O O Zr O O Zr O O Zr O O Zr O O Zr O O Zr O O Zr O O Zr O O Zr O O Zr O O Zr O O Zr O O Zr O O Zr O O Zr O O Zr O O Zr O O", "substrate_atoms": 120, "positions_from_the_learned_potential_A": [[-8.14, -1.94, 6.93], [-9.51, -0.5, 6.76], [-7.16, -3.67, 6.76], [-2.64, 2.13, 7.22], [-6.58, -0.79, 7.58], [-5.23, 0.2, 7.5], [-2.56, 2.19, 8.8], [-8.35, -2.1, 8.94], [-5.11, 0.3, 9.18], [-3.82, 2.77, 9.61], [-2.38, 0.81, 9.61], [-6.82, -0.97, 9.9], [-4.12, 1.03, 10.97], [-7.16, -2.73, 11.32], [-8.61, -0.78, 11.32], [-5.86, -0.26, 11.58], [-2.65, 2.11, 12.07], [-8.47, -2.19, 12.09], [-5.72, -0.15, 13.19], [-4.41, 0.81, 13.21], [-8.34, -2.09, 13.7], [-1.51, 0.39, 13.99], [-3.97, 3.71, 13.99], [-2.96, 1.89, 14.3], [-7.33, -1.35, 15.4], [-3.27, 0.15, 15.71], [-4.71, 2.1, 15.71], [-1.96, 2.63, 15.99], [-5.88, -0.27, 16.48], [-4.58, 0.69, 16.5], [-8.94, -2.54, 17.61], [-7.64, -1.57, 17.63], [-4.44, 0.8, 18.12], [-3.12, 3.28, 18.4], [-1.68, 1.33, 18.4], [-6.19, -0.5, 18.71], [-3.43, 1.54, 19.81], [-6.5, -2.24, 20.12], [-7.94, -0.29, 20.12], [-5.18, 0.24, 20.4], [-1.98, 2.61, 20.89], [-7.8, -1.69, 20.91], [-5.04, 0.35, 22.02], [-3.74, 1.31, 22.04], [-7.66, -1.59, 22.52], [-0.85, 0.88, 22.8], [-3.29, 4.21, 22.81], [-2.29, 2.38, 23.14], [-6.66, -0.84, 24.21], [-2.58, 0.67, 24.6], [-4.02, 2.62, 24.57], [-8.34, -2.21, 24.83], [-5.15, 0.22, 25.29], [-3.87, 1.23, 25.42], [-8.25, -2.05, 26.44], [-7.04, -0.95, 26.44], [-3.86, 1.32, 27.05], [-9.61, -1.51, 27.07], [-7.77, -3.32, 27.32], [-5.47, -0.09, 27.42], [-6.52, 3.33, 6.93], [-3.99, -0.5, 6.76], [-5.54, 1.6, 6.76], [-8.15, 2.13, 7.22], [-1.06, -0.79, 7.58], [-10.75, 0.2, 7.5], [-4.17, -3.08, 8.8], [-2.84, -2.1, 8.94], [-6.72, -4.97, 9.18], [-5.44, -2.5, 9.61], [-7.89, 0.81, 9.61], [-1.31, -0.97, 9.9], [-5.74, -4.24, 10.97], [-5.55, 2.54, 11.32], [-3.1, -0.78, 11.32], [-0.35, -0.26, 11.58], [-8.17, 2.11, 12.07], [-2.96, -2.19, 12.09], [-4.11, 5.12, 13.19], [-6.03, -4.46, 13.21], [-2.82, -2.09, 13.7], [-7.02, 0.39, 13.99], [-5.58, -1.56, 13.99], [-4.58, -3.38, 14.3], [-1.82, -1.35, 15.4], [-8.78, 0.15, 15.71], [-6.33, -3.17, 15.71], [-3.57, -2.64, 15.99], [-4.27, 5.0, 16.48], [-6.19, -4.58, 16.5], [-3.43, -2.54, 17.61], [-2.13, -1.57, 17.63], [-6.05, -4.47, 18.12], [-4.74, -1.99, 18.4], [-7.19, 1.33, 18.4], [-0.68, -0.5, 18.71], [-5.04, -3.73, 19.81], [-4.88, 3.03, 20.12], [-2.43, -0.29, 20.12], [-6.8, -5.03, 20.4], [-7.49, 2.61, 20.89], [-2.29, -1.69, 20.91], [-6.66, -4.92, 22.02], [-5.35, -3.96, 22.04], [-2.16, -1.59, 22.53], [-6.34, 0.9, 22.81], [-4.91, -1.06, 22.8], [-3.9, -2.89, 23.12], [-1.15, -0.84, 24.22], [-8.13, 0.63, 24.46], [-5.62, -2.64, 24.56], [-6.81, 3.08, 24.86], [-6.81, -4.99, 25.27], [-9.37, 1.21, 25.32], [-6.61, 3.19, 26.47], [-1.45, -1.05, 26.37], [-9.12, 1.27, 26.9], [-3.92, -1.44, 27.36], [-6.56, 1.79, 27.31], [-10.95, -0.09, 27.41], [-7.23, -3.54, 46.69], [-1.94, 0.66, 47.0], [-9.27, -2.14, 46.99], [-1.91, -0.84, 45.45], [-7.2, -4.97, 45.21], [-7.41, -2.29, 45.15], [-7.16, -3.15, 43.26], [-1.92, 1.22, 43.25], [-9.32, -1.43, 43.42], [-1.96, -0.42, 41.59], [-7.24, -4.69, 41.59], [-7.33, -2.05, 41.59], [-7.23, -3.09, 39.82], [-1.96, 1.17, 39.82], [-9.22, -1.46, 39.82], [-1.96, -0.42, 38.04], [-7.24, -4.69, 38.04], [-7.33, -2.05, 38.04], [-7.23, -3.09, 36.27], [-1.96, 1.17, 36.27], [-9.22, -1.46, 36.27], [-1.96, -0.42, 34.49], [-7.24, -4.69, 34.49], [-7.33, -2.05, 34.49], [-7.27, -3.15, 32.81], [-1.95, 1.32, 33.07], [-9.28, -1.44, 32.69], [-1.92, -0.7, 30.56], [-7.44, -4.58, 31.14], [-7.04, -1.93, 31.19], [-7.53, -3.03, 29.53], [-1.97, 0.87, 29.16], [-9.15, -1.83, 29.65], [-3.78, 1.73, 46.69], [-5.61, 0.66, 47.0], [-5.82, 3.13, 46.99], [-5.59, -0.84, 45.45], [-3.75, 0.3, 45.21], [-3.96, 2.98, 45.15], [-3.71, 2.12, 43.26], [-5.6, 1.22, 43.25], [-1.97, -1.43, 43.42], [-5.64, -0.42, 41.59], [-3.79, 0.58, 41.59], [-3.88, 3.22, 41.59], [-3.78, 2.18, 39.82], [-5.63, 1.17, 39.82], [-5.77, 3.81, 39.82], [-5.64, -0.42, 38.04], [-3.79, 0.58, 38.04], [-3.88, 3.22, 38.04], [-3.78, 2.18, 36.27], [-5.63, 1.17, 36.27], [-5.77, 3.81, 36.27], [-5.64, -0.42, 34.49], [-3.79, 0.58, 34.49], [-3.88, 3.22, 34.49], [-3.74, 2.1, 32.74], [-5.78, 1.2, 32.52], [-2.14, -1.31, 32.62], [-5.7, -0.27, 30.95], [-3.63, 0.65, 31.08], [-4.15, 3.23, 31.06], [-3.66, 2.1, 29.29], [-5.28, 0.8, 29.23], [-4.7, 3.87, 28.81], [-7.45, 1.73, 46.69], [-9.29, 0.66, 47.0], [-5.59, -2.14, 46.99], [-9.26, -0.84, 45.45], [-7.43, 0.3, 45.21], [-3.73, -2.29, 45.15], [-7.39, 2.12, 43.26], [-9.27, 1.22, 43.25], [-5.64, -1.43, 43.42], [-9.31, -0.42, 41.59], [-7.46, 0.58, 41.59], [-3.65, -2.05, 41.59], [-7.46, 2.18, 39.82], [-9.31, 1.17, 39.82], [-5.54, -1.46, 39.82], [-9.31, -0.42, 38.04], [-7.46, 0.58, 38.04], [-3.65, -2.05, 38.04], [-7.46, 2.18, 36.27], [-9.31, 1.17, 36.27], [-5.54, -1.46, 36.27], [-9.31, -0.42, 34.49], [-7.46, 0.58, 34.49], [-3.65, -2.05, 34.49], [-7.51, 2.41, 32.61], [-9.28, 1.21, 32.66], [-5.2, -1.34, 32.7], [-9.47, -0.32, 30.99], [-7.65, 0.61, 30.49], [-3.57, -2.04, 30.42], [-4.33, -3.18, 28.75], [-9.87, 0.83, 29.13], [-5.89, -1.74, 28.9]], "relaxed_positions_A": [[-8.14, -1.94, 6.93], [-9.51, -0.5, 6.76], [-7.16, -3.67, 6.76], [-2.64, 2.13, 7.22], [-6.58, -0.79, 7.58], [-5.23, 0.2, 7.5], [-2.56, 2.19, 8.8], [-8.35, -2.1, 8.94], [-5.11, 0.3, 9.18], [-3.82, 2.77, 9.61], [-2.38, 0.81, 9.61], [-6.82, -0.97, 9.9], [-4.12, 1.03, 10.97], [-7.16, -2.73, 11.32], [-8.61, -0.78, 11.32], [-5.86, -0.26, 11.58], [-2.65, 2.11, 12.07], [-8.47, -2.19, 12.09], [-5.72, -0.15, 13.19], [-4.41, 0.81, 13.21], [-8.34, -2.09, 13.7], [-1.51, 0.39, 13.99], [-3.97, 3.71, 13.99], [-2.96, 1.89, 14.3], [-7.33, -1.35, 15.4], [-3.27, 0.15, 15.71], [-4.71, 2.1, 15.71], [-1.96, 2.63, 15.99], [-5.88, -0.27, 16.48], [-4.58, 0.69, 16.5], [-8.94, -2.54, 17.61], [-7.64, -1.57, 17.63], [-4.44, 0.8, 18.12], [-3.12, 3.28, 18.4], [-1.68, 1.33, 18.4], [-6.19, -0.5, 18.71], [-3.43, 1.54, 19.81], [-6.5, -2.24, 20.12], [-7.94, -0.29, 20.12], [-5.18, 0.24, 20.4], [-1.98, 2.61, 20.89], [-7.8, -1.69, 20.91], [-5.04, 0.35, 22.02], [-3.74, 1.31, 22.04], [-7.66, -1.59, 22.53], [-0.85, 0.88, 22.8], [-3.29, 4.21, 22.81], [-2.29, 2.38, 23.14], [-6.66, -0.84, 24.21], [-2.58, 0.67, 24.6], [-4.02, 2.62, 24.57], [-8.34, -2.21, 24.83], [-5.15, 0.22, 25.29], [-3.87, 1.23, 25.42], [-8.26, -2.05, 26.45], [-7.04, -0.94, 26.45], [-3.85, 1.32, 27.05], [-9.62, -1.5, 27.07], [-7.76, -3.31, 27.32], [-5.47, -0.1, 27.42], [-6.52, 3.33, 6.93], [-3.99, -0.5, 6.76], [-5.54, 1.6, 6.76], [-8.15, 2.13, 7.22], [-1.06, -0.79, 7.58], [-10.75, 0.2, 7.5], [-4.17, -3.08, 8.8], [-2.84, -2.1, 8.94], [-6.72, -4.97, 9.18], [-5.44, -2.5, 9.61], [-7.89, 0.81, 9.61], [-1.31, -0.97, 9.9], [-5.74, -4.24, 10.97], [-5.55, 2.54, 11.32], [-3.1, -0.78, 11.32], [-0.35, -0.26, 11.58], [-8.17, 2.11, 12.07], [-2.96, -2.19, 12.09], [-4.11, 5.12, 13.19], [-6.03, -4.46, 13.21], [-2.82, -2.09, 13.7], [-7.02, 0.39, 13.99], [-5.58, -1.56, 13.99], [-4.58, -3.38, 14.3], [-1.82, -1.35, 15.4], [-8.78, 0.15, 15.71], [-6.33, -3.17, 15.71], [-3.57, -2.64, 15.99], [-4.27, 5.0, 16.48], [-6.19, -4.58, 16.5], [-3.43, -2.54, 17.61], [-2.13, -1.57, 17.63], [-6.05, -4.47, 18.12], [-4.74, -1.99, 18.4], [-7.19, 1.33, 18.4], [-0.68, -0.5, 18.71], [-5.04, -3.73, 19.81], [-4.88, 3.03, 20.12], [-2.43, -0.29, 20.12], [-6.8, -5.03, 20.4], [-7.49, 2.61, 20.89], [-2.29, -1.69, 20.91], [-6.66, -4.92, 22.02], [-5.35, -3.96, 22.04], [-2.16, -1.59, 22.53], [-6.34, 0.9, 22.81], [-4.91, -1.06, 22.8], [-3.9, -2.89, 23.12], [-1.15, -0.84, 24.22], [-8.13, 0.63, 24.46], [-5.62, -2.64, 24.56], [-6.81, 3.07, 24.86], [-6.81, -4.99, 25.27], [-9.38, 1.21, 25.32], [-6.61, 3.19, 26.47], [-1.45, -1.06, 26.37], [-9.11, 1.28, 26.9], [-3.92, -1.45, 27.36], [-6.56, 1.79, 27.31], [-10.96, -0.09, 27.41], [-7.23, -3.54, 46.69], [-1.94, 0.67, 47.0], [-9.26, -2.14, 46.99], [-1.91, -0.84, 45.45], [-7.2, -4.96, 45.21], [-7.4, -2.28, 45.15], [-7.16, -3.15, 43.25], [-1.92, 1.22, 43.24], [-9.31, -1.42, 43.41], [-1.96, -0.41, 41.59], [-7.23, -4.68, 41.59], [-7.32, -2.04, 41.59], [-7.23, -3.09, 39.82], [-1.96, 1.18, 39.82], [-9.22, -1.46, 39.82], [-1.96, -0.41, 38.04], [-7.23, -4.68, 38.04], [-7.32, -2.04, 38.04], [-7.23, -3.09, 36.27], [-1.96, 1.18, 36.26], [-9.22, -1.46, 36.27], [-1.96, -0.41, 34.49], [-7.23, -4.68, 34.49], [-7.32, -2.04, 34.49], [-7.27, -3.16, 32.81], [-1.95, 1.32, 33.07], [-9.3, -1.43, 32.68], [-1.91, -0.7, 30.56], [-7.44, -4.58, 31.14], [-7.06, -1.91, 31.2], [-7.52, -3.02, 29.54], [-1.95, 0.87, 29.16], [-9.14, -1.83, 29.63], [-3.78, 1.73, 46.69], [-5.61, 0.67, 47.0], [-5.81, 3.13, 46.99], [-5.59, -0.84, 45.45], [-3.75, 0.31, 45.21], [-3.95, 2.99, 45.15], [-3.71, 2.12, 43.25], [-5.59, 1.22, 43.24], [-1.96, -1.42, 43.41], [-5.64, -0.41, 41.59], [-3.78, 0.59, 41.59], [-3.87, 3.23, 41.59], [-3.78, 2.18, 39.82], [-5.63, 1.18, 39.82], [-5.77, 3.81, 39.82], [-5.64, -0.41, 38.04], [-3.78, 0.59, 38.04], [-3.87, 3.23, 38.04], [-3.78, 2.18, 36.27], [-5.63, 1.18, 36.26], [-5.77, 3.81, 36.27], [-5.64, -0.41, 34.49], [-3.78, 0.59, 34.49], [-3.87, 3.23, 34.49], [-3.75, 2.11, 32.73], [-5.79, 1.2, 32.5], [-2.11, -1.32, 32.62], [-5.68, -0.27, 30.93], [-3.62, 0.65, 31.08], [-4.14, 3.22, 31.05], [-3.65, 2.1, 29.27], [-5.27, 0.8, 29.22], [-4.7, 3.87, 28.8], [-7.45, 1.73, 46.69], [-9.29, 0.67, 47.0], [-5.59, -2.14, 46.99], [-9.26, -0.84, 45.45], [-7.42, 0.31, 45.21], [-3.73, -2.28, 45.15], [-7.39, 2.12, 43.25], [-9.27, 1.22, 43.24], [-5.64, -1.42, 43.41], [-9.31, -0.41, 41.59], [-7.46, 0.59, 41.59], [-3.65, -2.04, 41.59], [-7.45, 2.18, 39.82], [-9.31, 1.18, 39.82], [-5.54, -1.46, 39.82], [-9.31, -0.41, 38.04], [-7.46, 0.59, 38.04], [-3.65, -2.04, 38.04], [-7.45, 2.18, 36.27], [-9.31, 1.18, 36.26], [-5.54, -1.46, 36.27], [-9.31, -0.41, 34.49], [-7.46, 0.59, 34.49], [-3.65, -2.04, 34.49], [-7.51, 2.43, 32.62], [-9.26, 1.21, 32.64], [-5.19, -1.33, 32.69], [-9.46, -0.32, 30.98], [-7.65, 0.6, 30.42], [-3.57, -2.03, 30.43], [-4.33, -3.2, 28.75], [-9.89, 0.83, 29.13], [-5.88, -1.74, 28.91]], "largest_force_eV_per_A": 0.046}, "run_times": ["structure search with the learned potential PET-MAD and D3 (219 atoms): 526 s on 16 vCPUs (Intel Xeon).", "r²SCAN+rVV10 potentials and edges of a bulk crystal in our DFT code, 2 runs (6 to 12 atoms): 4 to 7 s each on 16 vCPUs (AMD EPYC).", "HSE06 band edges of a bulk crystal in our DFT code, 2 runs (6 to 12 atoms): 6 to 29 s each on 16 vCPUs (AMD EPYC, Intel Xeon).", "r²SCAN+rVV10 relaxation of a slab in our DFT code, 3 runs (99 to 219 atoms): 88 to 549 s each on 16 vCPUs (AMD EPYC, Intel Xeon).", "r²SCAN+rVV10 single point of a slab in our DFT code, 3 runs (99 to 219 atoms): 61 to 588 s each on 16 vCPUs (AMD EPYC, Intel Xeon)."]}